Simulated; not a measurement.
{"material": "P6₃/mmc Sm(0001) on Fm-3m CaF₂(110)", "family": "metals on semiconductors and insulators", "design": {"substrate": "CaF2", "film": "Sm", "fit": 1}, "method": "One abrupt interface between two stoichiometric slabs in vacuum, at 0 K, with the film strained to the substrate. Indices are on the axes of each space group's standard setting. Each crystal was relaxed beforehand in r²SCAN+rVV10 in VASP. The learned potential PET-MAD ranked its faces and endings, and with D3 chose the arrangement, and but for magnetic metals and some other magnets set the film's thinning and inner displacements and each slab's far face, which DFT holds as they are. r²SCAN+rVV10 in our DFT code (PAW, 480 eV, dipole correction) relaxed up to 6 Å on each side of the interface, and the same atoms of each slab alone, for up to three pairs of endings. The values are those of the pair with the highest work of separation less the cost of its two cuts, which is the potential's less what the bare slabs gain in DFT. Band edges are those of the unstrained bulk crystals in HSE06, plus any spin–orbit shift from r²SCAN in VASP, lined up by the atoms' potentials in each slab's middle, and followed to the interface along any field there.", "check_against_measurements": {"summary": "The barriers were compared with published measurements on 249 pairs, whatever face was measured and with a pair's two barriers related by its measured gap, and were 0.45 eV off for electrons and 0.53 for holes (root mean square), with the largest misses on wide gaps. Their differences between two substrates under one metal beat predicting none, though for electrons only narrowly without the gaps of over 5 eV, but those between two metals on one substrate didn't: they were 0.44 eV off against 0.38, though 70% of those measured at 0.2 eV or more had the right sign. The works were compared with those of 62 pairs, mostly from liquid drops on ceramics or glass and then raised by 28% (the median by which the solid metals' calculated surface energies exceed their liquids' measured surface tensions), and were 0.76 J/m² too high on average, most of all on nitrides, SiC and diamond, and their differences were worse than predicting none (1.04 against 0.54 J/m²). The dipole is unchecked. Where two metals' barriers were calculated to differ by 0.65 eV or more, the measured difference was typically a third of that, so a ranking of metals is the calculation's, and may not hold in real contacts. The 25 electron barriers that were calculated at 0.6 eV or less, with 1.5 eV or more for holes, were 0.5 eV too low on average. About a fifth of the library was added after this comparison: most of its magnets, ordered alloys and semimetals, every crystal of over 24 atoms, and those with Pr, Nd or a noble gas. Eleven electron barriers with those metals, seven of them Cr's, were then 0.77 eV off, or 0.43 without Cr on BN, which was 2.2 eV too low. Three more were stopped unfinished.", "properties": {"electron barrier": {"bar": "missed, with an error in a change of substrate of 0.63 eV, against a bar of 0.40 and 1.31 for predicting no change", "least_change_taken_as_resolved": "0.65 eV"}, "hole barrier": {"bar": "missed, with an error in a change of substrate of 0.80 eV, against a bar of 0.40 and 1.71 for predicting no change", "least_change_taken_as_resolved": "0.8 eV"}}, "failed": {"a barrier's change between two metals on one substrate": "an error of 0.44 eV, against a bar of 0.40 and 0.38 for predicting no change", "work of separation": "an error in a change of 1.04 J/m², against a bar of 0.45 and 0.54 for predicting no change"}}, "known_limit": "Against measurements of liquid metals on crystals with a gap, this method's works of separation did worse than predicting no change. They are those of ideal, clean faces, and can be many times the measured ones, above all on diamond, SiC and nitrides. Where our DFT code holds a lanthanide's 4f shell in the core, it uses pslibrary's PAW files with an added f projector. That projector was set by agreement with VASP, so a repeat in VASP isn't wholly independent. Our DFT code often warns that a k-mesh, which is shifted off Γ, lacks the crystal's symmetry. For 107 bulk crystals with that warning, the HSE06 gaps were within 0.1 eV of VASP's. Its effect on the slabs is untested.", "warnings": ["The 4f electrons of Sm are held in the core, as for a trivalent atom, by pslibrary's PAW files with an added f projector that was set by agreement with VASP.", "Nothing tests how far the two crystals would react in time, or whether this interface could be grown. Other faces, endings or oxygen contents can give very different values."], "caution": "Some of these results are doubtful; see the notes after them.", "substrate": {"formula": "CaF2", "space_group": "Fm-3m", "lattice_lengths_A": [5.427, 5.427, 5.427], "face": "(110)", "cells_in_the_ending": 1, "outer_planes_before_relaxing": "CaF₂, CaF₂ at 1.9 Å", "on_the_relaxed_bare_face": "each element's outermost atom lies at a depth of 0.0 Å for F and 0.2 Å for Ca", "hse06_gap_eV": 9.49, "r2scan_rvv10_gap_without_spin_orbit_coupling_eV": 7.94, "spin_orbit_coupling_included": false, "bare_ionisation_energy_eV": 8.78, "bare_electron_affinity_eV": -0.71}, "film": {"formula": "Sm", "space_group": "P6_3/mmc", "lattice_lengths_A": [3.631, 3.631, 11.685], "face": "(0001)", "cells_in_the_ending": 1, "outer_planes_before_relaxing": "Sm, Sm at 2.9 Å", "note": "The lattice lengths are the unstrained crystal's, and the bare levels the strained film's.", "bare_work_function_eV": 3.37}, "fit": "11 cells of Sm(0001) on 6 of CaF₂(110), with [5-4-10] along [1-1-1], in 124.9 Å² and 224 atoms; the film is strained by +3.0% and −3.4% in the plane and +0.2% along its normal", "values": {"electron_barrier_eV": 1.9, "hole_barrier_eV": 7.6, "work_of_separation_J_per_m2": 0.82, "shortest_distance_across_A": 2.39, "interface_dipole_eV": 2.19}, "standard_errors": {}, "definitions": {"electron_barrier_eV": "The substrate's conduction edge less the Fermi level.", "hole_barrier_eV": "The Fermi level less the substrate's valence edge.", "work_of_separation_J_per_m2": "The energy to part the interface into two relaxed slabs, with the film still strained.", "shortest_distance_across_A": "The shortest distance between an atom of the substrate and one of the film.", "interface_dipole_eV": "How far joining raises the film's levels against the substrate's, from where a common vacuum level puts them."}, "search": ["the learned potential PET-MAD, with D3's dispersion, relaxed 32 placings, and has a work of separation of 1.09 J/m² for this one", "CaF₂ ends, before relaxing and in one cell of its face, in CaF₂, CaF₂ at 1.9 Å", "Sm ends, before relaxing and in one cell of its face, in Sm, Sm at 2.9 Å", "the potential has no spin, and was given Y in place of Sm"], "other_endings": [], "bonding": "shortest distance across 2.39 Å (Sm–F, the film's atom first); contacts within 1.17 times their covalent radii and 0.7 Å of both atoms' shortest: Sm–F 8.0 per nm² at 2.39–2.92 Å, Sm–Ca 4.8 per nm² at 3.58–3.79 Å", "structure": {"cell_A": [[7.675, 5.427, 0.0], [-7.675, 10.854, 0.0], [0.0, 0.0, 43.2]], "symbols": "Ca F F Ca F F Ca F F Ca F F Ca F F Ca F F Ca F F Ca F F Ca F F Ca F F Ca F F Ca F F Ca F F Ca F F Ca F F Ca F F Ca F F Ca F F Ca F F Ca F F Ca F F Ca F F Ca F F Ca F F Ca F F Ca F F Ca F F Ca F F Ca F F Ca F F Ca F F Ca F F Ca F F Ca F F Ca F F Ca F F Ca F F Ca F F Ca F F Ca F F Ca F F Ca F F Ca F F Ca F F Ca F F Ca F F Ca F F Ca F F Ca F F Ca F F Ca F F Ca F F Ca F F Ca F F Ca F F Ca F F Ca F F Ca F F Ca F F Ca F F Sm Sm Sm Sm Sm Sm Sm Sm Sm Sm Sm Sm Sm Sm Sm Sm Sm Sm Sm Sm Sm Sm Sm Sm Sm Sm Sm Sm Sm Sm Sm Sm Sm Sm Sm Sm Sm Sm Sm Sm Sm Sm Sm Sm", "substrate_atoms": 180, "positions_from_the_learned_potential_A": [[-1.92, 8.14, 7.44], [-3.83, 9.43, 7.26], [-3.83, 6.85, 7.25], [-3.84, 5.43, 9.11], [-1.92, 6.78, 9.22], [-1.92, 9.5, 9.22], [-1.92, 8.14, 11.14], [-3.84, 9.5, 11.1], [-3.84, 6.78, 11.1], [-3.84, 5.43, 13.03], [-1.92, 6.78, 13.03], [-1.92, 9.5, 13.03], [-1.92, 8.14, 14.95], [-3.84, 9.5, 14.95], [-3.84, 6.78, 14.95], [-3.84, 5.43, 16.87], [-1.92, 6.78, 16.87], [-1.92, 9.5, 16.87], [-1.92, 8.14, 18.79], [-3.84, 9.5, 18.79], [-3.84, 6.78, 18.79], [3.84, 10.85, 20.64], [-1.91, 6.76, 20.78], [-1.96, 9.48, 20.74], [-1.95, 8.11, 22.6], [-3.9, 9.46, 22.64], [-3.88, 6.77, 22.72], [3.79, 10.8, 24.53], [-1.97, 6.82, 24.77], [-2.04, 9.4, 24.62], [-1.92, 13.57, 7.44], [3.84, 4.0, 7.26], [-3.83, 12.28, 7.25], [-3.84, 10.85, 9.11], [-1.92, 12.2, 9.22], [5.76, 4.08, 9.22], [-1.92, 13.57, 11.14], [3.84, 4.07, 11.1], [-3.84, 12.21, 11.1], [-3.84, 10.85, 13.03], [-1.92, 12.21, 13.03], [5.76, 4.07, 13.03], [-1.92, 13.57, 14.95], [3.84, 4.07, 14.95], [-3.84, 12.21, 14.95], [-3.84, 10.85, 16.87], [-1.92, 12.21, 16.87], [5.76, 4.07, 16.87], [-1.92, 13.57, 18.79], [3.84, 4.07, 18.79], [-3.84, 12.21, 18.79], [-3.86, 10.83, 20.62], [-1.96, 12.2, 20.78], [-1.93, 14.91, 20.75], [-1.95, 13.53, 22.59], [3.9, 4.08, 22.7], [-3.89, 12.22, 22.79], [-3.94, 10.72, 24.49], [-2.06, 12.07, 24.96], [5.77, 4.22, 25.0], [1.92, 2.71, 7.44], [0.0, 4.0, 7.26], [0.0, 1.43, 7.25], [-7.67, 10.85, 9.11], [-5.75, 12.2, 9.22], [1.92, 4.08, 9.22], [1.92, 2.71, 11.14], [0.0, 4.07, 11.1], [0.0, 1.35, 11.1], [0.0, 0.0, 13.03], [1.92, 1.36, 13.03], [1.92, 4.07, 13.03], [1.92, 2.71, 14.95], [-0.0, 4.07, 14.95], [0.0, 1.36, 14.95], [0.0, 0.0, 16.87], [-5.76, 12.21, 16.87], [1.92, 4.07, 16.87], [1.92, 2.71, 18.79], [0.0, 4.07, 18.79], [-0.0, 1.36, 18.79], [-7.67, 10.86, 20.62], [1.94, 1.38, 20.77], [1.95, 4.09, 20.77], [1.95, 2.78, 22.6], [0.08, 4.12, 22.74], [0.13, 1.39, 22.73], [0.02, 16.25, 24.46], [-5.75, 11.98, 25.16], [2.08, 4.07, 24.81], [1.92, 8.14, 7.44], [0.0, 9.43, 7.26], [0.0, 6.85, 7.25], [0.0, 5.43, 9.11], [1.92, 6.78, 9.22], [1.92, 9.5, 9.22], [1.92, 8.14, 11.14], [0.0, 9.5, 11.1], [0.0, 6.78, 11.1], [-0.0, 5.43, 13.03], [1.92, 6.78, 13.03], [1.92, 9.5, 13.03], [1.92, 8.14, 14.95], [-0.0, 9.5, 14.95], [0.0, 6.78, 14.95], [0.0, 5.43, 16.87], [1.92, 6.78, 16.87], [1.92, 9.5, 16.87], [1.92, 8.14, 18.79], [-0.0, 9.5, 18.79], [-0.0, 6.78, 18.79], [0.02, 5.44, 20.64], [1.92, 6.8, 20.76], [1.93, 9.51, 20.76], [1.94, 8.19, 22.62], [-0.08, 9.48, 22.61], [0.05, 6.83, 22.76], [0.06, 5.52, 24.59], [2.14, 6.82, 24.88], [1.89, 9.57, 24.45], [-5.75, 8.14, 7.44], [0.0, 14.85, 7.26], [0.0, 12.28, 7.25], [0.0, 10.85, 9.11], [1.92, 12.2, 9.22], [-5.75, 9.5, 9.22], [-5.76, 8.14, 11.14], [0.0, 14.92, 11.1], [0.0, 12.21, 11.1], [-0.0, 10.85, 13.03], [1.92, 12.21, 13.03], [-5.76, 9.5, 13.03], [-5.76, 8.14, 14.95], [-0.0, 14.92, 14.95], [0.0, 12.21, 14.95], [0.0, 10.85, 16.87], [1.92, 12.21, 16.87], [-5.76, 9.5, 16.87], [-5.76, 8.14, 18.79], [-0.0, 14.92, 18.79], [-0.0, 12.21, 18.79], [-0.02, 10.83, 20.63], [1.88, 12.2, 20.77], [-5.8, 9.49, 20.77], [1.87, 13.53, 22.62], [-0.1, 14.89, 22.68], [-0.09, 12.2, 22.73], [-0.05, 10.74, 24.49], [1.8, 12.23, 24.73], [-5.85, 9.4, 24.65], [-1.92, 2.71, 7.44], [3.84, 9.43, 7.26], [3.84, 6.85, 7.25], [3.84, 5.43, 9.11], [5.76, 6.78, 9.22], [-1.92, 4.08, 9.22], [-1.92, 2.71, 11.14], [3.84, 9.5, 11.1], [3.84, 6.78, 11.1], [3.84, 5.43, 13.03], [5.76, 6.78, 13.03], [-1.92, 4.07, 13.03], [-1.92, 2.71, 14.95], [3.84, 9.5, 14.95], [3.84, 6.78, 14.95], [3.84, 5.43, 16.87], [5.76, 6.78, 16.87], [-1.92, 4.07, 16.87], [5.76, 8.14, 18.79], [3.84, 9.5, 18.79], [3.84, 6.78, 18.79], [3.86, 5.45, 20.62], [5.8, 6.78, 20.79], [-1.87, 4.08, 20.75], [-1.85, 2.76, 22.62], [3.93, 9.5, 22.66], [3.87, 6.83, 22.65], [3.95, 5.5, 24.44], [5.87, 6.87, 24.65], [-1.81, 4.06, 24.72], [-0.33, 0.77, 35.95], [5.88, 4.69, 33.16], [5.05, 6.68, 30.02], [5.86, 4.65, 27.36], [0.37, 4.23, 35.95], [-1.1, 2.71, 33.16], [-1.89, 4.56, 30.5], [-1.49, 2.76, 26.69], [3.86, 5.21, 35.95], [2.39, 3.7, 33.16], [1.77, 5.58, 30.37], [2.22, 3.81, 27.16], [-2.42, 6.69, 35.95], [3.79, 10.61, 33.16], [-4.71, 7.17, 30.2], [3.9, 10.48, 28.01], [1.07, 7.68, 35.95], [-0.4, 6.17, 33.16], [-1.25, 8.12, 30.29], [-0.31, 5.88, 28.09], [4.56, 8.67, 35.95], [3.09, 7.15, 33.16], [2.26, 9.01, 30.42], [2.67, 7.23, 27.17], [-5.21, 9.16, 35.95], [0.99, 13.07, 33.16], [0.23, 15.02, 30.09], [1.63, 13.27, 26.79], [-1.72, 10.15, 35.95], [-3.19, 8.63, 33.16], [-3.85, 10.5, 29.99], [-2.39, 8.27, 26.68], [1.77, 11.13, 35.95], [0.3, 9.62, 33.16], [-0.46, 11.69, 30.36], [0.46, 9.81, 27.92], [-4.51, 12.61, 35.95], [-5.98, 11.1, 33.16], [0.76, 2.28, 30.02], [-5.95, 11.29, 27.43], [-1.02, 13.6, 35.95], [-2.49, 12.09, 33.16], [4.34, 3.11, 30.05], [-2.06, 12.03, 27.28]], "relaxed_positions_A": [[-1.92, 8.14, 7.44], [-3.83, 9.43, 7.26], [-3.83, 6.85, 7.25], [-3.84, 5.43, 9.11], [-1.92, 6.78, 9.22], [-1.92, 9.5, 9.22], [-1.92, 8.14, 11.14], [-3.84, 9.5, 11.1], [-3.84, 6.78, 11.1], [-3.84, 5.43, 13.03], [-1.92, 6.78, 13.03], [-1.92, 9.5, 13.03], [-1.92, 8.14, 14.95], [-3.84, 9.5, 14.95], [-3.84, 6.78, 14.95], [-3.84, 5.43, 16.87], [-1.92, 6.78, 16.87], [-1.92, 9.5, 16.87], [-1.92, 8.14, 18.79], [-3.84, 9.5, 18.79], [-3.84, 6.78, 18.79], [3.83, 10.85, 20.7], [-1.92, 6.78, 20.7], [-1.96, 9.5, 20.68], [-1.96, 8.12, 22.59], [-3.91, 9.48, 22.6], [-3.87, 6.77, 22.63], [3.81, 10.81, 24.53], [-1.94, 6.86, 24.56], [-2.02, 9.47, 24.49], [-1.92, 13.57, 7.44], [3.84, 4.0, 7.26], [-3.83, 12.28, 7.25], [-3.84, 10.85, 9.11], [-1.92, 12.2, 9.22], [5.76, 4.08, 9.22], [-1.92, 13.57, 11.14], [3.84, 4.07, 11.1], [-3.84, 12.21, 11.1], [-3.84, 10.85, 13.03], [-1.92, 12.21, 13.03], [5.76, 4.07, 13.03], [-1.92, 13.57, 14.95], [3.84, 4.07, 14.95], [-3.84, 12.21, 14.95], [-3.84, 10.85, 16.87], [-1.92, 12.21, 16.87], [5.76, 4.07, 16.87], [-1.92, 13.57, 18.79], [3.84, 4.07, 18.79], [-3.84, 12.21, 18.79], [-3.85, 10.86, 20.69], [-1.93, 12.22, 20.72], [-1.91, 14.91, 20.72], [-1.93, 13.55, 22.73], [3.85, 4.05, 22.59], [-3.81, 12.21, 22.62], [-3.94, 10.83, 24.45], [-2.01, 12.13, 24.73], [5.76, 4.18, 24.61], [1.92, 2.71, 7.44], [0.0, 4.0, 7.26], [0.0, 1.43, 7.25], [-7.67, 10.85, 9.11], [-5.75, 12.2, 9.22], [1.92, 4.08, 9.22], [1.92, 2.71, 11.14], [0.0, 4.07, 11.1], [0.0, 1.35, 11.1], [0.0, 0.0, 13.03], [1.92, 1.36, 13.03], [1.92, 4.07, 13.03], [1.92, 2.71, 14.95], [0.0, 4.07, 14.95], [0.0, 1.36, 14.95], [0.0, 0.0, 16.87], [-5.76, 12.21, 16.87], [1.92, 4.07, 16.87], [1.92, 2.71, 18.79], [0.0, 4.07, 18.79], [0.0, 1.36, 18.79], [-7.68, 10.85, 20.68], [1.92, 1.36, 20.72], [1.92, 4.07, 20.71], [1.92, 2.71, 22.67], [0.04, 4.1, 22.64], [-0.01, 1.37, 22.57], [-0.01, 16.3, 24.43], [-5.79, 12.11, 24.48], [2.0, 4.12, 24.61], [1.92, 8.14, 7.44], [0.0, 9.43, 7.26], [0.0, 6.85, 7.25], [0.0, 5.43, 9.11], [1.92, 6.78, 9.22], [1.92, 9.5, 9.22], [1.92, 8.14, 11.14], [0.0, 9.5, 11.1], [0.0, 6.78, 11.1], [0.0, 5.43, 13.03], [1.92, 6.78, 13.03], [1.92, 9.5, 13.03], [1.92, 8.14, 14.95], [0.0, 9.5, 14.95], [0.0, 6.78, 14.95], [0.0, 5.43, 16.87], [1.92, 6.78, 16.87], [1.92, 9.5, 16.87], [1.92, 8.14, 18.79], [0.0, 9.5, 18.79], [0.0, 6.78, 18.79], [0.02, 5.43, 20.7], [1.92, 6.78, 20.69], [1.92, 9.51, 20.7], [1.93, 8.17, 22.62], [-0.08, 9.46, 22.54], [0.02, 6.8, 22.62], [0.01, 5.52, 24.51], [2.07, 6.85, 24.6], [1.91, 9.63, 24.28], [-5.75, 8.14, 7.44], [0.0, 14.85, 7.26], [0.0, 12.28, 7.25], [0.0, 10.85, 9.11], [1.92, 12.2, 9.22], [-5.75, 9.5, 9.22], [-5.76, 8.14, 11.14], [0.0, 14.92, 11.1], [0.0, 12.21, 11.1], [0.0, 10.85, 13.03], [1.92, 12.21, 13.03], [-5.76, 9.5, 13.03], [-5.76, 8.14, 14.95], [0.0, 14.92, 14.95], [0.0, 12.21, 14.95], [0.0, 10.85, 16.87], [1.92, 12.21, 16.87], [-5.76, 9.5, 16.87], [-5.76, 8.14, 18.79], [0.0, 14.92, 18.79], [0.0, 12.21, 18.79], [-0.02, 10.85, 20.69], [1.9, 12.21, 20.71], [-5.77, 9.49, 20.7], [1.89, 13.54, 22.64], [-0.01, 14.91, 22.61], [-0.05, 12.2, 22.64], [-0.01, 10.77, 24.45], [1.85, 12.27, 24.58], [-5.85, 9.43, 24.67], [-1.92, 2.71, 7.44], [3.84, 9.43, 7.26], [3.84, 6.85, 7.25], [3.84, 5.43, 9.11], [5.76, 6.78, 9.22], [-1.92, 4.08, 9.22], [-1.92, 2.71, 11.14], [3.84, 9.5, 11.1], [3.84, 6.78, 11.1], [3.84, 5.43, 13.03], [5.76, 6.78, 13.03], [-1.92, 4.07, 13.03], [-1.92, 2.71, 14.95], [3.84, 9.5, 14.95], [3.84, 6.78, 14.95], [3.84, 5.43, 16.87], [5.76, 6.78, 16.87], [-1.92, 4.07, 16.87], [5.76, 8.14, 18.79], [3.84, 9.5, 18.79], [3.84, 6.78, 18.79], [3.85, 5.42, 20.67], [5.76, 6.78, 20.68], [-1.89, 4.08, 20.68], [-1.88, 2.76, 22.6], [3.91, 9.5, 22.57], [3.87, 6.82, 22.54], [3.91, 5.47, 24.34], [5.81, 6.88, 24.54], [-1.86, 4.08, 24.56], [-0.71, 0.34, 35.99], [5.5, 4.26, 33.21], [4.7, 6.4, 30.18], [5.58, 4.85, 27.45], [-0.01, 3.8, 35.99], [-1.48, 2.28, 33.21], [-2.04, 4.22, 30.48], [-1.67, 2.79, 26.66], [3.48, 4.78, 35.99], [2.01, 3.27, 33.21], [1.57, 5.17, 30.46], [2.14, 3.79, 27.03], [-2.8, 6.26, 35.99], [3.4, 10.18, 33.21], [-5.25, 6.91, 30.32], [3.94, 10.7, 28.14], [0.69, 7.25, 35.99], [-0.78, 5.74, 33.21], [-1.55, 7.8, 30.25], [-0.33, 5.85, 28.1], [4.18, 8.24, 35.99], [2.71, 6.72, 33.21], [2.04, 8.65, 30.42], [2.48, 7.3, 26.99], [-5.59, 8.73, 35.99], [0.61, 12.64, 33.21], [-0.06, 14.65, 29.93], [1.73, 13.36, 26.7], [-2.1, 9.72, 35.99], [-3.57, 8.2, 33.21], [-4.11, 10.02, 29.71], [-2.22, 8.27, 26.55], [1.39, 10.7, 35.99], [-0.08, 9.19, 33.21], [-1.01, 11.38, 30.51], [0.54, 10.01, 28.01], [-4.89, 12.18, 35.99], [-6.36, 10.67, 33.21], [0.38, 1.99, 30.03], [-6.01, 11.42, 27.57], [-1.4, 13.17, 35.99], [-2.87, 11.66, 33.21], [3.97, 2.68, 29.99], [-2.01, 12.15, 27.24]], "largest_force_eV_per_A": 0.091}, "notes_on_the_results": {"warnings": ["The joined cell has rearranged, moving an atom of Sm in Sm by 1.6 Å, and another search could end elsewhere.", "In the joined cell, through much of the slab of Sm, some distances between neighbours have changed by about 0.4 Å beyond any strain, so it may no longer have the structure that is named."]}, "run_times": ["structure search with the learned potential PET-MAD and D3 (224 atoms): 462 s on 16 vCPUs (AMD EPYC).", "r²SCAN+rVV10 potentials and edges of a bulk crystal in our DFT code (3 atoms): 9 s on 16 vCPUs (Intel Xeon).", "HSE06 band edges of a bulk crystal in our DFT code (3 atoms): 5 s on 16 vCPUs (Intel Xeon).", "r²SCAN+rVV10 relaxation of a slab in our DFT code (224 atoms): 9,147 s on 16 vCPUs (Intel Xeon).", "r²SCAN+rVV10 relaxation of a slab in our DFT code, 2 runs (180 to 224 atoms): 264 to 2,393 s each on 16 vCPUs (Intel Xeon).", "r²SCAN+rVV10 single point of a slab in our DFT code, 2 runs (180 to 224 atoms): 314 to 609 s each on 60 vCPUs (Intel Xeon).", "r²SCAN+rVV10 relaxation of a slab in our DFT code (44 atoms): 206 s on 16 vCPUs (Intel Xeon).", "r²SCAN+rVV10 single point of a slab in our DFT code (44 atoms): 345 s on 16 vCPUs (Intel Xeon)."]}